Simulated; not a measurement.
{"formula": "ErCmS3", "space_group": "Cmcm", "property": "effective masses", "method": {"name": "r²SCAN without spin–orbit coupling or phonons, as the bare bands' conductivity masses, averaged over each edge's carriers at 300 K", "program": "Our DFT code and BoltzTraP2 26.3.1", "known_error": "We have no test on magnets or on f bands, whose masses depend strongly on the functional."}, "notes": ["A carrier's mass is the harmonic mean over directions.", "The distance to the next band is the least at one k-point, among the states within 0.1 eV of the edge.", "Real 4f levels, which are left out, can lie within the gap, and then take the place of a band edge.", "The moments are held in their order, which a real crystal may have lost at 300 K. Another order, even of nearly the same energy, can halve or double a heavy mass.", "In reality an actinide's 5f bands are much changed by spin–orbit coupling and by correlation, which are left out, so the figures for any edge that is made of them are only a rough guide.", "The remaining notes are on the crystal's structure and ground state.", "Nearly all the compounds of Cm from which the hull is built are copies of like elements' compounds, so a missing competing phase is likelier than usual.", "Er is calculated as trivalent, with its 4f electrons held in the core, so their moment and levels are left out. Its PAW file is pslibrary's, regenerated with an added f projector that was set by agreement with VASP.", "The gap in r²SCAN is typically 20 to 30% too narrow, by our tests.", "The ground state's values with spin–orbit coupling are our DFT code's without it, plus the changes that VASP finds in r²SCAN, since our DFT code can't add it with our PAW files that hold 4f electrons in the core.", "r²SCAN can choose the wrong magnetic order, or give one to a crystal that really has none."], "values": {"electron_mass_mₑ": 0.58, "electron_masses_by_direction_mₑ": {"along a": 0.41, "along b": 0.73, "along c": 0.76}, "electron_density_of_states_mass_mₑ": 0.6, "effective_density_of_conduction_states_at_300_K_per_cm3": 1.2e+19, "distance_to_the_next_conduction_band_of_its_spin_eV": 0.63, "hole_mass_mₑ": 0.73, "hole_masses_by_direction_mₑ": {"along c": 0.36, "along b": 1.5, "along a": 1.6}, "hole_density_of_states_mass_mₑ": 0.87, "effective_density_of_valence_states_at_300_K_per_cm3": 2e+19, "distance_to_the_next_valence_band_of_its_spin_eV": 0.28}, "structure": {"cell": {"a": 3.848, "b": 12.576, "c": 9.51}, "sites": [["Er", "4a", 0, 0, 0], ["Cm", "4c", 0, 0.2517, 0.25], ["S", "4c", 0, 0.9085, 0.25], ["S", "8f", 0, 0.3568, 0.5666]], "relaxed_in": "r²SCAN", "starting_structure": "a guess, made by putting other elements into another crystal's structure, with its cell estimated from like compounds, by learned potentials and a fit to DFT's volumes"}, "ground_state": {"method": "r²SCAN", "program": "our DFT code", "energy_above_hull_meV_per_atom": 5, "magnetic_order_without_4f_moments": "antiferromagnetic"}, "notes_on_the_results": {"notes": ["The magnetic cell is twice as large as the crystal's primitive cell. That folds the bands, so the next band can be the same one, brought from another wavevector."]}, "run_times": {"this_property": ["Our DFT code, r²SCAN single point with band energies, 6 runs (20 atoms, 96 k-points, spin-polarised): from 63 s (bands at 42 k-points) to 5.3 min (bands at 320 k-points) on 16 vCPUs, summing to 15 min.", "BoltzTraP2, band interpolation and Boltzmann transport (20 atoms, 10 bands, 670 irreducible k-points): 22 s on 4 vCPUs (Intel Xeon).", "Together these used 4.0 vCPU-hours."]}}